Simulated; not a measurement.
{"series": "Core-level shifts of the host's atoms around a guest on a site of Zn next to Sn on a site of Zn in wurtzite ZnO", "what_changes": "the guest and the charge, and with them at times the shape or the kind of site", "about": "These values are gathered from the members' own records, and the series may have further members that aren't given here. A pair of members is compared in the methods that have both. The methods disagree on it if two put it in opposite orders, each by more than any stated margin, and it's otherwise too close to tell if one is within that margin. Signs are counted likewise. A percentage is null where the mean size is within the margin. Agreement between methods doesn't show that they're right.", "quantities": [{"quantity": "the O 1s shift of any O that is bonded to H, or else of the defect's own O, or else of the one whose bonds it changes most, or if our count of bonds finds none, of the one within 5.5 Å that has the largest initial-state shift, against its own site in the perfect crystal (or, if it's on none, the mean of the sites), in eV", "methods_and_checks": ["Each is a ΔSCF shift in VASP, with a whole core hole, on r²SCAN's structure in a cell of 140 sites, and is positive for a higher binding energy. A small v is a vacancy. This method missed its lab check: r²SCAN's shifts of hosts' atoms were a mean 56% off those measured for the same bonds at surfaces, at interfaces and in films, mostly too large at charged defects and too small at neutral ones, and its shifts of guests were 89% off. That of Si–H in silicon had the wrong sign, and no metal's line was checked."], "members": [{"member": "Ag_Zn–Sn_Zn(+1)", "note": "The O is on or near a site of its own, 2.1 Å from the nearest part of the defect, and has 2 Zn at 1.94 Å, 1 Sn at 2.11 Å and 1 Ag at 2.28 Å. Another O's initial-state shift in r²SCAN is the other way, -0.19 eV against this one's +0.38.", "r²SCAN": 0.2, "HSE06": 0.26, "PBEsol": 0.18}, {"member": "Al_Zn–Sn_Zn(+1)", "note": "The O is on or near a site of its own, 1.8 Å from the nearest part of the defect, and has 1 Al at 1.76 Å, 2 Zn at 2.00 Å and 1 Sn at 2.39 Å.", "r²SCAN": 0.11, "HSE06": 0.05, "PBEsol": 0.19}, {"member": "Cu_Zn–Sn_Zn(+1)", "note": "The O is on or near a site of its own, 2.0 Å from the nearest part of the defect, and has 1 Sn at 1.95 Å, 2 Zn at 2.01 Å and 1 Cu at 2.31 Å.", "r²SCAN": 0.88, "HSE06": 0.97, "PBEsol": 0.81}, {"member": "Ga_Zn–Sn_Zn(+1)", "note": "The O is on or near a site of its own, 1.8 Å from the nearest part of the defect, and has 1 Ga at 1.84 Å and 2 Zn at 2.00 Å.", "r²SCAN": 0.17, "HSE06": 0.13, "PBEsol": 0.27}, {"member": "In_Zn–Sn_Zn(+1)", "note": "The O is on or near a site of its own, 2.1 Å from the nearest part of the defect, and has 2 Zn at 1.97 to 1.99 Å, 1 In at 2.12 Å and 1 Sn at 2.20 Å.", "r²SCAN": 0.1, "HSE06": 0.04, "PBEsol": 0.22}, {"member": "Li_Zn–Sn_Zn(+1)", "note": "The O is on or near a site of its own, 2.0 Å from the nearest part of the defect, and has 1 Sn at 1.97 Å, 2 Zn at 1.98 Å and 1 Li at 2.07 Å. Another O's initial-state shift in r²SCAN is the other way, -0.39 eV against this one's +0.57.", "r²SCAN": 0.64, "HSE06": 0.7, "PBEsol": 0.56}, {"member": "Mg_Zn–Sn_Zn(+2)", "note": "The O is on or near a site of its own, 2.0 Å from the nearest part of the defect, and has 1 Sn at 1.98 Å, 1 Mg at 2.03 Å and 2 Zn at 2.08 to 2.09 Å.", "r²SCAN": 1.82, "HSE06": 1.98, "PBEsol": 1.64}, {"member": "Si_Zn–Sn_Zn(+2)", "note": "The O is on or near a site of its own, 1.6 Å from the nearest part of the defect, and has 1 Si at 1.62 Å and 2 Zn at 2.05 Å.", "r²SCAN": 1.22, "HSE06": 1.24, "PBEsol": 1.2}, {"member": "Sn_Zn–Sn_Zn(+2)", "note": "The O is on or near a site of its own, 2.1 Å from the nearest part of the defect, and has 2 Zn at 1.99 to 2.01 Å and 2 Sn at 2.15 Å.", "r²SCAN": 0.8, "HSE06": 0.81, "PBEsol": 0.83}], "agreement": {"margin": 0.1, "all methods": {"on_each_member's_sign": {"agree": 7, "disagree": 0, "too_close_to_tell": 2}, "on_each_pair's_order": {"agree": 29, "disagree": 0, "too_close_to_tell": 7}}, "HSE06 against r²SCAN": {"on_each_member's_sign": {"agree": 7, "disagree": 0, "too_close_to_tell": 2}, "on_each_pair's_order": {"agree": 29, "disagree": 0, "too_close_to_tell": 7}, "mean_difference": 0.0267, "mean_absolute_difference_as_percent_of_the_mean_size": 9.4, "mean_absolute_difference_in_changes_between_members_as_percent_of_their_mean_size": 12.9}, "PBEsol against r²SCAN": {"on_each_member's_sign": {"agree": 8, "disagree": 0, "too_close_to_tell": 1}, "on_each_pair's_order": {"agree": 29, "disagree": 0, "too_close_to_tell": 7}, "mean_difference": -0.00444, "mean_absolute_difference_as_percent_of_the_mean_size": 11.8, "mean_absolute_difference_in_changes_between_members_as_percent_of_their_mean_size": 17.1}}}]}